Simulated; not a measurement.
{"formula": "FrAtBr2", "space_group": "R-3m", "property": "orbital make-up of the electronic states", "method": {"name": "r²SCAN+rVV10, with Löwdin's projections of the states", "program": "our DFT code", "known_error": "In our tests on 61 crystals, our DFT code and VASP agreed within 0.05 eV on a centre and 1 point on a share nine times in ten, but another choice of orbitals often changes a share by 10 to 60% of itself, and typically moves a centre by 0.1 eV, or by 0.3 for an early metal's d and 0.7 for a metal's p."}, "notes": ["Our DFT code projects the states on free atoms' orbitals, made orthogonal by Löwdin's method, and our own script averages over energy, so counts and shares are approximate.", "A shell's centre is the mean energy of the middle 80% of its filled states, over all its element's atoms, and its marks are the means around their 10% and 90% points. Its count includes its share of the bonds, so a formally empty shell has one too.", "Energies are from the valence-band top, and states are counted down to −17 eV. A shell may have gaps between its marks, so its centre is a mean and needn't be a level. Weight in a distant band can pull a mark far out, and the centre too.", "The shares of the highest filled and the lowest empty state are means over any states that are degenerate with them. Those within 0.3 eV can differ, since a flatter band nearby can outweigh that state.", "The rest of the states lies in shells that aren't named, such as most elements' outer s, or in no orbital, as between the atoms. Most metals' empty p shells aren't projected on, so their neighbours' counts and shares take in part of that weight.", "These states are calculated without spin–orbit coupling, which would split At 6p and Br 4p.", "The remaining notes are on the crystal's structure and ground state.", "Nearly all the compounds of At and Fr from which the hull is built are copies of like elements' compounds, so a missing competing phase is likelier than usual.", "Spin–orbit coupling, left out unless a result names it, is strong in At. In our r²SCAN tests it raised four astatides' formation energies by 0.2 eV per At atom, lowered KAtF₄'s by as much, and narrowed the astatides' gaps by up to 0.9 eV.", "The gap of a halide in r²SCAN+rVV10 is typically 25 to 35% too narrow, by our tests.", "With spin–orbit coupling a gap in r²SCAN+rVV10 is usually too narrow, so it needn't be nearer the real one than the gap without."], "values": {"filled_shells": {"At 6p": {"electrons_per_atom": 4.8, "centre_eV": -1.74, "lower_mark_eV": -4.5, "upper_mark_eV": -0.2}, "Br 4p": {"electrons_per_atom": 5.5, "centre_eV": -1.98, "lower_mark_eV": -3.9, "upper_mark_eV": -0.8}}, "shares_within_0.3_eV_of_the_valence_band_top_percent": {"At 6p": 62, "Br 4p": 37, "the rest": 1}, "shares_within_0.3_eV_of_the_conduction_band_bottom_percent": {"At 6p": 52, "Br 4p": 37, "the rest": 11}, "shares_of_the_highest_filled_state_percent": {"At 6p": 62, "Br 4p": 37}, "shares_of_the_lowest_empty_state_percent": {"At 6p": 46, "Br 4p": 32, "the rest": 21}}, "structure": {"cell": {"a": 6.559, "c": 13.097}, "sites": [["Fr", "3a", 0, 0, 0], ["At", "3b", 0, 0, 0.5], ["Br", "6c", 0, 0, 0.2877]], "relaxed_in": "r²SCAN+rVV10", "starting_structure": "a guess, made by putting other elements into another crystal's structure, with its cell estimated from like compounds, by learned potentials and a fit to DFT's volumes"}, "ground_state": {"method": "r²SCAN+rVV10", "program": "our DFT code", "energy_above_hull_meV_per_atom": 0, "magnetic_order": "none"}, "run_times": {"this_property": ["Our DFT code, r²SCAN+rVV10 single point with density of states (4 atoms, 5×5×5 k-mesh, 11×11×11 k-mesh for the density of states): 10 s on 16 vCPUs (Intel Xeon)."]}}